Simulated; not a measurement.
{"title": "Cl dissolved in CuAl₂, between its sites and at its vacancies", "series": ["Cl in intermetallic compounds, at vacancies", "Cl in intermetallic compounds, between the sites", "Light impurities in CuAl₂, at Al vacancies", "Light impurities in CuAl₂, at Cu vacancies", "Light impurities in CuAl₂, between the sites"], "method": "Plane-wave PAW DFT in VASP 6.6.1, in a neutral periodic cell of the ideal crystal, of fixed size, with no spin–orbit coupling. The supercells have no spin, though PBEsol tested the guest's main structures for a moment. The learned potentials PET-MAD-S 1.6 and PET-OMat-S 1.0 proposed structures and shaped the optimiser's steps, and give none of the values. r²SCAN relaxed them with quicker settings: a coarse 2×2×2 k-mesh, a smearing of 0.2 eV, a cutoff of 400 eV, and softer PAW datasets, some with fewer semicore shells. Those also gave the guest's force constants, by central differences with the host held still. Its final energies are single points at 500 eV, with the recommended or harder datasets, on a 5×5×5 mesh in the coarse mesh's density (Harris's energy), extrapolated from a smearing of 0.1 eV to none. For those each structure was given any symmetry that it had within 0.1 Å, and stretched to those datasets' lattice, which was relaxed at 800 eV. r²SCAN+rVV10, PBEsol and RPBE gave single points at those structures on the coarse mesh, stretched to each one's own lattice (for r²SCAN+rVV10 only to first order, by the pressure), and take r²SCAN's correction for the mesh and its force constants. Each relaxed its own gases and elements.", "search": "Each potential relaxed the guest from starts all over the crystal and within 2.8 Å of each vacancy, and shook the lowest forms. Forms with a neighbour of another element in the vacancy, and the guest at that neighbour's site, were also sought. r²SCAN screened the unlike low ones by single points, and relaxed the likeliest. A lower form can be missed, and the guest meets no other defect or guest. Twenty random cases were searched again, harder and from another seed but with the same potentials. They gave no lower interstitial, and one trap that was 0.04 eV lower. ", "definitions": "A solution energy is that of putting one guest atom in the crystal, in the lowest form found, and is positive where that costs energy. It's static unless it has the zero-point energies, of the guest and the gas alone. At a vacancy the guest may take the empty site or lie beside it, and the removed atom joins its own pure element (face-centred cubic Al; face-centred cubic Cu), so those energies are lower in a crystal that is poor in that element, and the sites are not for one equilibrium. A binding energy is that gained when an interstitial guest meets a vacancy that is already there. A solubility is the guests per host atom in equilibrium with 1 bar of each named gas, for an ideal gas and guests that don't meet. Above about −2 it only says how far the guest's activity must fall for the solution to be dilute, and any compound that the guest forms with the host would cap it. Values at a temperature count the guest's own harmonic vibrations and its equivalent places, but not the host's vibrations, expansion, melting or changes of phase, which can be worth a decade or two. A relaxation volume is the defect's swelling of the crystal at a fixed shape: the rise in the cell's pressure times its volume, over the bulk modulus for an even scaling of the perfect crystal. A free crystal's can differ much where the crystal is anisotropic or its atoms shift under pressure, and a small one even in sign. The strain energy is roughly what the even swelling would release, and hasn't been taken off.", "known_errors": "We found no sound measurement for this sort of guest and host, so these values are unchecked. In tests, a still finer mesh moved solution and binding energies by up to 0.07 eV (6%) in eight cases, harder datasets at 600 eV by up to 0.04 eV (1%) in six, and a self-consistent density moved five solution energies by up to 0.03 eV (1%). Seventeen metals' vacancies were within 3% of a second program's. The fine mesh's own correction can be 0.6 eV (20 to 60%), so the other methods, which borrow it, aren't wholly independent. The cell's size wasn't tested. Relaxation volumes come from the coarse mesh, and were up to 12% off for five interstitials, and probably about 20% for copper's vacancy, though one doubtful test gave 50%.", "host": {"name": "CuAl₂", "structure": "the θ phase", "space_group": "I4/mcm (140)", "r²SCAN lattice constants, Å": [5.994, 5.994, 4.793], "r²SCAN bulk modulus, under a uniform stretch with no relaxation, GPa": 113, "supercell": "96 sites, about 12 Å or more from their images", "formation energy, eV per atom": {"r²SCAN": -0.16, "r²SCAN+rVV10": -0.15, "PBEsol": -0.17, "RPBE": -0.15}, "r²SCAN mean Bader charges, e": {"Cu": -2.06, "Al": 1.03}}, "forms": {"as an interstitial": {"solution energy, eV": {"from Cl₂ gas": {"static": {"r²SCAN": 1.2, "r²SCAN+rVV10": 1.09, "PBEsol": 1.17, "RPBE": 1.34}, "with zero-point energies": {"r²SCAN": 1.22, "r²SCAN+rVV10": 1.12, "PBEsol": 1.19, "RPBE": 1.36}}, "from HCl, leaving H₂": {"static": {"r²SCAN": 2.17, "r²SCAN+rVV10": 2.06, "PBEsol": 2.1, "RPBE": 2.25}, "with zero-point energies": {"r²SCAN": 2.17, "r²SCAN+rVV10": 2.05, "PBEsol": 2.1, "RPBE": 2.24}}}, "agreement": "r²SCAN, r²SCAN+rVV10, PBEsol and RPBE put the static solution energy from Cl₂ gas from 1.09 to 1.34 eV, a spread of 21% of r²SCAN's value.", "log₁₀ of the solubility in this form": {"under Cl₂": {"100 °C": {"r²SCAN": -21.5, "r²SCAN+rVV10": -20.1, "PBEsol": -21.1, "RPBE": -23.4}, "400 °C": {"r²SCAN": -14.1, "r²SCAN+rVV10": -13.3, "PBEsol": -13.9, "RPBE": -15.2}, "800 °C": {"r²SCAN": -10.6, "r²SCAN+rVV10": -10.1, "PBEsol": -10.5, "RPBE": -11.3}}, "under HCl and H₂": {"100 °C": {"r²SCAN": -34.8, "r²SCAN+rVV10": -33.3, "PBEsol": -33.9, "RPBE": -35.8}, "400 °C": {"r²SCAN": -21.7, "r²SCAN+rVV10": -20.8, "PBEsol": -21.2, "RPBE": -22.3}, "800 °C": {"r²SCAN": -15.5, "r²SCAN+rVV10": -15.0, "PBEsol": -15.2, "RPBE": -15.9}}}, "r²SCAN's lowest form": {"form": "The guest lies 1.81 Å from the nearest site, which is one of Al.", "guest's nearest atoms' distances, Å": {"Al": [2.35, 2.35, 2.35, 2.35]}, "guest's Bader charge, e": -1.19, "guest's Bader volume, Å³": 20.3, "quanta of the guest's vibrations, meV": [24, 31, 31], "relaxation volume, Å³": 28.3, "strain energy of the fixed cell, eV": 0.2, "atoms around the guest (x y z from it, Å)": "Al 1.40 -1.40 1.26; Al -1.40 1.40 1.26; Al -1.40 -1.40 -1.26; Al 1.40 1.40 -1.26; Cu 3.12 0.00 0.00; Cu -3.12 0.00 0.00; Cu 0.00 3.12 0.00; Cu 0.00 -3.12 0.00; Al 2.14 2.14 1.28; Al -2.14 -2.14 1.28; Al 2.14 -2.14 -1.28; Al -2.14 2.14 -1.28"}}, "at the Al vacancy": {"lone vacancy's formation energy, eV": {"r²SCAN": 1.35, "r²SCAN+rVV10": 1.43, "PBEsol": 1.52, "RPBE": 1.31}, "solution energy, with the making of the vacancy, eV": {"from Cl₂ gas": {"static": {"r²SCAN": 1.01, "r²SCAN+rVV10": 0.92, "PBEsol": 1.08, "RPBE": 1.23}, "with zero-point energies": {"r²SCAN": 1.03, "r²SCAN+rVV10": 0.94, "PBEsol": 1.1, "RPBE": 1.25}}, "from HCl, leaving H₂": {"static": {"r²SCAN": 1.98, "r²SCAN+rVV10": 1.89, "PBEsol": 2.02, "RPBE": 2.14}, "with zero-point energies": {"r²SCAN": 1.97, "r²SCAN+rVV10": 1.88, "PBEsol": 2.01, "RPBE": 2.13}}}, "binding energy, eV": {"static": {"r²SCAN": 1.54, "r²SCAN+rVV10": 1.6, "PBEsol": 1.6, "RPBE": 1.42}, "with zero-point energies": {"r²SCAN": 1.55, "r²SCAN+rVV10": 1.6, "PBEsol": 1.61, "RPBE": 1.43}}, "agreement": "r²SCAN, r²SCAN+rVV10, PBEsol and RPBE put the static binding energy from 1.42 to 1.60 eV, a spread of 12% of r²SCAN's value.", "log₁₀ of the vacancies per host atom that would trap half of the guests": {"100 °C": {"r²SCAN": -21.8, "r²SCAN+rVV10": -22.5, "PBEsol": -22.6, "RPBE": -20.2}, "400 °C": {"r²SCAN": -12.5, "r²SCAN+rVV10": -12.9, "PBEsol": -13.0, "RPBE": -11.6}, "800 °C": {"r²SCAN": -8.2, "r²SCAN+rVV10": -8.5, "PBEsol": -8.5, "RPBE": -7.6}}, "in r²SCAN": {"form": "The guest lies 1.31 Å from the nearest site, which is one of Al. Site with no atom of its own within 0.7 Å: Al (1.3 Å from the guest).", "guest's nearest atoms' distances, Å": {"Al": [2.38, 2.38, 2.41, 3.0], "Cu": [2.85, 2.85]}, "guest's Bader charge, e": -1.06, "guest's Bader volume, Å³": 21.3, "quanta of the guest's vibrations, meV": [23, 24, 27], "relaxation volume, Å³": 14.2, "strain energy of the fixed cell, eV": 0.05, "atoms around the guest (x y z from it, Å)": "Al -1.61 -0.94 -1.47; Al 0.94 1.61 -1.47; Al -1.54 1.54 1.02; Cu 2.81 0.38 -0.22; Cu -0.38 -2.81 -0.22; Al 1.84 -1.84 -1.50; Al 1.81 2.49 1.06; Al -2.49 -1.81 1.06; Cu -3.38 0.33 -0.21; Cu -0.33 3.38 -0.21; Cu -0.40 -2.71 2.17; Cu 2.71 0.40 2.17"}}, "at the Cu vacancy": {"lone vacancy's formation energy, eV": {"r²SCAN": 1.16, "r²SCAN+rVV10": 1.17, "PBEsol": 1.15, "RPBE": 1.02}, "solution energy, with the making of the vacancy, eV": {"from Cl₂ gas": {"static": {"r²SCAN": 1.63, "r²SCAN+rVV10": 1.54, "PBEsol": 1.69, "RPBE": 1.69}, "with zero-point energies": {"r²SCAN": 1.65, "r²SCAN+rVV10": 1.56, "PBEsol": 1.71, "RPBE": 1.71}}, "from HCl, leaving H₂": {"static": {"r²SCAN": 2.61, "r²SCAN+rVV10": 2.51, "PBEsol": 2.63, "RPBE": 2.6}, "with zero-point energies": {"r²SCAN": 2.6, "r²SCAN+rVV10": 2.5, "PBEsol": 2.61, "RPBE": 2.59}}}, "binding energy, eV": {"static": {"r²SCAN": 0.73, "r²SCAN+rVV10": 0.72, "PBEsol": 0.63, "RPBE": 0.66}, "with zero-point energies": {"r²SCAN": 0.73, "r²SCAN+rVV10": 0.72, "PBEsol": 0.64, "RPBE": 0.67}}, "agreement": "r²SCAN, r²SCAN+rVV10, PBEsol and RPBE put the static binding energy from 0.63 to 0.73 eV, a spread of 14% of r²SCAN's value.", "log₁₀ of the vacancies per host atom that would trap half of the guests": {"100 °C": {"r²SCAN": -11.4, "r²SCAN+rVV10": -11.3, "PBEsol": -10.1, "RPBE": -10.6}, "400 °C": {"r²SCAN": -7.0, "r²SCAN+rVV10": -6.9, "PBEsol": -6.3, "RPBE": -6.6}, "800 °C": {"r²SCAN": -5.0, "r²SCAN+rVV10": -4.9, "PBEsol": -4.6, "RPBE": -4.7}}, "in r²SCAN": {"form": "The guest lies 1.33 Å from the nearest site, which is one of Al. Site with no atom of its own within 0.7 Å: Al (1.3 Å from the guest). An atom of Al (3.4 Å from the guest) stands on a site of Cu.", "guest's nearest atoms' distances, Å": {"Al": [2.37, 2.37, 2.41, 3.0], "Cu": [2.86, 2.93]}, "guest's Bader charge, e": -1.06, "guest's Bader volume, Å³": 21.4, "quanta of the guest's vibrations, meV": [22, 24, 28], "relaxation volume, Å³": 21.8, "strain energy of the fixed cell, eV": 0.12, "atoms around the guest (x y z from it, Å)": "Al -1.62 0.98 1.42; Al 0.98 -1.62 1.44; Al -1.54 -1.53 -1.05; Cu 2.83 -0.38 0.20; Cu -0.39 2.89 0.21; Al 1.84 1.84 1.50; Al 1.81 -2.47 -1.07; Al -2.58 1.77 -1.03; Al -0.30 2.57 -2.13; Cu -0.33 -3.36 0.20; Cu -3.38 -0.34 0.20"}}}, "run_times": ["a perfect crystal, relaxed in r²SCAN in VASP, 4 runs (1 to 6 atoms): 50 to 1,471 s each on 32 vCPUs (AMD EPYC, Intel Xeon).", "a perfect crystal, relaxed in PBEsol in VASP, 3 runs (1 to 6 atoms): 27 to 657 s each on 32 vCPUs (AMD EPYC).", "a perfect crystal, relaxed in RPBE in VASP, 3 runs (1 to 6 atoms): 27 to 984 s each on 32 vCPUs (AMD EPYC, Intel Xeon).", "a perfect crystal, relaxed in r²SCAN+rVV10 in VASP, 3 runs (1 to 6 atoms): 52 to 1,586 s each on 32 vCPUs (AMD EPYC, Intel Xeon).", "a reference gas, relaxed in r²SCAN in VASP, with its vibrations, 3 runs (2 atoms): 197 to 272 s each on 16 vCPUs (AMD EPYC).", "a reference gas, relaxed in PBEsol in VASP, with its vibrations, 3 runs (2 atoms): 118 to 195 s each on 16 vCPUs (AMD EPYC).", "a reference gas, relaxed in RPBE in VASP, with its vibrations, 3 runs (2 atoms): 90 to 118 s each on 16 vCPUs (AMD EPYC).", "a reference gas, relaxed in r²SCAN+rVV10 in VASP, with its vibrations, 3 runs (2 atoms): 550 to 918 s each on 16 vCPUs (AMD EPYC).", "single points in r²SCAN and r²SCAN+rVV10 in VASP, with Bader charges by critic2, and r²SCAN's levels on the fine mesh, 8 runs (95 to 97 atoms): 1,627 to 3,163 s each on 32 vCPUs (AMD EPYC, Intel Xeon).", "a PBEsol single point in VASP, on the coarse mesh, 8 runs (95 to 97 atoms): 329 to 751 s each on 16 vCPUs (AMD EPYC, Intel Xeon).", "a RPBE single point in VASP, on the coarse mesh, 8 runs (95 to 97 atoms): 347 to 767 s each on 16 vCPUs (AMD EPYC, Intel Xeon).", "a search for forms and paths with the learned potential PET-MAD-S 1.6, which only proposes structures (97 atoms): 540 s on 8 vCPUs (AMD EPYC).", "a search for forms and paths with the learned potential PET-OMat-S 1.0, which only proposes structures (97 atoms): 547 s on 8 vCPUs (AMD EPYC).", "the choice of the next runs, with any further paths from the learned potential PET-MAD-S 1.6, 4 runs: 2 to 3 s each on 4 vCPUs (AMD EPYC, Intel Xeon).", "a r²SCAN single point in VASP, to screen a proposed structure, 34 runs (95 to 97 atoms): 353 to 1,545 s each on 16 vCPUs (AMD EPYC, Intel Xeon).", "a r²SCAN relaxation in VASP, with the guest's force constants, 4 runs (96 to 97 atoms): 1,219 to 1,990 s each on 32 vCPUs (AMD EPYC, Intel Xeon).", "a r²SCAN search for a saddle in VASP, with the guest's force constants and a descent to its ends, 2 runs (97 atoms): 1,696 to 6,003 s each on 32 vCPUs (AMD EPYC, Intel Xeon).", "PBEsol single points in VASP, with and without spin, 4 runs (96 to 97 atoms): 861 to 1,019 s each on 16 vCPUs (AMD EPYC, Intel Xeon).", "a search for single sites' forms with the learned potential PET-MAD-S 1.6, which only proposes structures, 2 runs (95 atoms): 163 to 310 s each on 4 vCPUs (AMD EPYC).", "a search for single sites' forms with the learned potential PET-OMat-S 1.0, which only proposes structures, 2 runs (95 atoms): 153 to 224 s each on 4 vCPUs (AMD EPYC).", "a r²SCAN relaxation in VASP, 2 runs (95 atoms): 719 to 794 s each on 32 vCPUs (AMD EPYC, Intel Xeon).", "a search for the guest's forms at a vacancy with the learned potential PET-MAD-S 1.6, which only proposes structures, 4 runs (96 atoms): 128 to 181 s each on 8 vCPUs (AMD EPYC, Intel Xeon).", "a search for the guest's forms at a vacancy with the learned potential PET-OMat-S 1.0, which only proposes structures, 2 runs (96 atoms): 127 to 164 s each on 8 vCPUs (AMD EPYC)."]}